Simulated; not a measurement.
{"property": "energy of slip along a plane", "host": "CoSi", "host_structure": "B20", "slip": "slip by [1 0 0] on (0 0 1)", "series": ["The slip by [1 0 0] on (0 0 1) in B20 crystals", "Slip in B20 CoSi"], "definition": "It's the generalised stacking-fault energy: the excess over the perfect crystal, for each unit of area, as the crystal above a plane slips on that below. Its highest value is the unstable fault energy, and isn't a dislocation's Peierls barrier. On the straight path the atoms and the cell relax only along the normal. Its second half mirrors its first. On the free path they also relax sideways, at right angles to the vector. No atom relaxes along the vector, and the plane keeps its smallest cell, so a lower route may exist. This slip was chosen for its wide gap and short vector, and needn't be one that the crystal uses. Where the plane has unlike gaps between its layers of atoms, the curve is for one of them, which the structure shows.", "method": "r²SCAN, with plane waves and PAW, in a leaning periodic cell of 40 atoms with no vacuum, and one slip plane in its 22 Å. The learned potential PET-MAD mapped 165 shifts, up to 1.5 Å to either side of the straight path, in each of 2 gaps between atomic planes, and chose the gap. Its lowest route gave the free path's starts. The plane waves faded out smoothly about a cutoff of 510 eV, with Gaussian smearing of 0.2 eV, and energies are taken to zero width. It was relaxed on 8×8×1 k-points, and its energy is on 13×13×2. The DFT code's search for lower electronic states ran on each final structure, on the coarser mesh, and included magnetic ones. PBEsol, RPBE and LDA repeated the highest points as single points on r²SCAN's structures, at 390, 390 and 390 eV. The structures were scaled by 1.001 for PBEsol, 1.017 for RPBE and 0.993 for LDA, which brings the pure host to that functional's own volume. There is no spin–orbit coupling, and no vibration or temperature. Neighbours are listed out to 2.80 Å, or to 1.22 times the nearest one's distance if that is more.", "known_errors": "The energy of slip hasn't been checked against measurements. Cells half as long again moved six curves' tops by 0.3% on average. A search on a wider grid, with about four times the points, found no lower unbroken path for any of 20 curves drawn at random.", "doubts": ["Some of these results are doubtful; see the notes after them."], "geometry_r2SCAN": {"vector_in_the_printed_cells_ang": [-4.383, 0.0, 0.0], "its_length_ang": 4.383, "gap_between_the_atomic_planes_ang": 1.276}, "straight_path": {"highest_energy_mJ_per_m2": {"r2SCAN": 2314, "PBEsol": 2384, "RPBE": 2017, "LDA": 2454}, "agreement": "The methods agree on the sign. They span 437, or 19% of their mean size.", "its_share_of_the_vector": 0.33, "steepest_slope_r2SCAN_GPa": 28.29, "curve_r2SCAN": {"share_of_the_vector": [0.062, 0.125, 0.188, 0.25, 0.312, 0.33, 0.375, 0.438, 0.5], "energy_mJ_per_m2": [287, 974, 1707, 2153, 2311, 2314, 2292, 2250, 2233], "restoring_stress_GPa": [19.53, 27.91, 22.68, 8.76, 0.82, -0.36, -1.56, -1.19, 0.0], "expansion_along_the_normal_ang": [0.02, 0.1, 0.25, 0.48, 0.64, 0.68, 0.74, 0.78, 0.8], "largest_moment_muB": [0.0, 0.0, 0.0, 0.68, 0.0, 0.0, 0.0, 0.0, 0.0], "shortest_distance_across_the_plane_ang": ["Si–Co 2.21", "Si–Co 2.21", "Si–Co 2.26", "Co–Co 2.33", "Co–Co 2.35", "Co–Co 2.35", "Co–Co 2.34", "Co–Co 2.32", "Co–Co 2.31"]}, "at_the_highest_point_r2SCAN": {"on_the_coarser_mesh_mJ_per_m2": 2314, "nearest_inequivalent_atoms": [{"element": "Si", "height_ang": -1.79, "neighbours_ang": "1 Co at 2.281, 1 Co at 2.320, 1 Co at 2.350, 1 Co at 2.370, 1 Co at 2.408, 1 Co at 2.486, 2 Si at 2.682, 2 Si at 2.748, 1 Si at 2.779", "bader_charge_e": 0.46}, {"element": "Si", "height_ang": -1.08, "neighbours_ang": "1 Co at 2.307, 1 Co at 2.314, 1 Co at 2.326, 1 Si at 2.382, 1 Co at 2.402, 1 Co at 2.413, 1 Co at 2.478, 3 Si at 2.683", "bader_charge_e": 0.32}, {"element": "Co", "height_ang": -1.02, "neighbours_ang": "1 Si at 2.281, 1 Si at 2.314, 1 Co at 2.350, 1 Si at 2.370, 1 Si at 2.381, 1 Si at 2.402, 1 Co at 2.700, 2 Co at 2.712", "bader_charge_e": -0.41}, {"element": "Co", "height_ang": 1.02, "neighbours_ang": "1 Si at 2.246, 1 Si at 2.313, 1 Si at 2.336, 1 Si at 2.341, 1 Co at 2.350, 1 Si at 2.401, 1 Si at 2.478, 1 Co at 2.644, 2 Co at 2.677", "bader_charge_e": -0.52}, {"element": "Si", "height_ang": 1.03, "neighbours_ang": "1 Co at 2.282, 1 Co at 2.304, 1 Co at 2.313, 1 Si at 2.382, 1 Co at 2.392, 1 Co at 2.401, 2 Si at 2.665, 1 Si at 2.684", "bader_charge_e": 0.36}, {"element": "Si", "height_ang": 1.68, "neighbours_ang": "1 Co at 2.246, 1 Co at 2.321, 1 Co at 2.336, 1 Co at 2.375, 1 Co at 2.409, 1 Co at 2.524, 2 Si at 2.665, 2 Si at 2.783", "bader_charge_e": 0.49}], "cell_ang": [[4.383, 0.0, 0.0], [0.0, 4.383, 0.0], [-1.446, 0.0, 22.591]], "atoms_ang": ["Co 2.830 0.638 0.609", "Si 3.697 2.877 0.658", "Si 0.685 0.685 1.477", "Co 1.553 2.830 1.524", "Co 3.744 3.744 2.801", "Si 2.877 1.506 2.850", "Si 1.506 3.697 3.668", "Co 0.638 1.553 3.714", "Co 2.830 0.638 4.987", "Si 3.697 2.877 5.042", "Si 0.685 0.685 5.876", "Co 1.553 2.830 5.896", "Co 3.744 3.744 7.132", "Si 2.877 1.506 7.316", "Si 1.506 3.697 8.032", "Co 0.638 1.553 8.092", "Co 1.383 0.638 10.124", "Si 2.251 2.877 10.140", "Si 3.622 0.685 10.790", "Co 0.107 2.830 10.983", "Co 2.298 3.744 12.251", "Si 1.430 1.506 12.297", "Si 0.060 3.697 13.100", "Co -0.808 1.553 13.160", "Co 1.383 0.638 14.442", "Si 2.251 2.877 14.484", "Si -0.761 0.685 15.300", "Co 0.107 2.830 15.350", "Co 2.298 3.744 16.627", "Si 1.430 1.506 16.674", "Si 0.060 3.697 17.493", "Co -0.808 1.553 17.542", "Co 1.383 0.638 18.818", "Si 2.251 2.877 18.865", "Si -0.761 0.685 19.686", "Co 0.107 2.830 19.733", "Co 2.298 3.744 21.009", "Si 1.430 1.506 21.057", "Si 0.060 3.697 21.877", "Co -0.808 1.553 21.924"]}}, "free_path": {"highest_energy_mJ_per_m2": {"r2SCAN": 1956, "PBEsol": 1959, "RPBE": 1691, "LDA": 2026}, "agreement": "The methods agree on the sign. They span 335, or 18% of their mean size.", "its_share_of_the_vector": 0.25, "curve_r2SCAN": {"share_of_the_vector": [0.062, 0.125, 0.188, 0.25, 0.312, 0.375, 0.438, 0.5, 0.562, 0.625, 0.688, 0.75, 0.812, 0.875, 0.938], "energy_mJ_per_m2": [274, 930, 1610, 1956, 1893, 1700, 1583, 1564, 1609, 1700, 1893, 1956, 1610, 930, 274], "restoring_stress_GPa": [18.69, 26.46, 20.04, 2.97, -5.44, -5.46, -3.03, 0.01, 3.15, 5.46, 5.42, -2.99, -20.03, -26.46, -18.69], "expansion_along_the_normal_ang": [0.02, 0.1, 0.25, 0.45, 0.55, 0.6, 0.6, 0.58, 0.58, 0.6, 0.55, 0.45, 0.25, 0.1, 0.02], "move_to_the_side_ang": [-0.01, -0.03, 0.02, 0.24, 0.5, 0.66, 0.78, 0.89, 0.8, 0.66, 0.5, 0.24, 0.02, -0.03, -0.01], "largest_moment_muB": [0.0, 0.0, 0.25, 0.0, 0.0, 0.38, 0.37, 0.0, 0.0, 0.38, 0.0, 0.0, 0.25, 0.0, 0.0], "shortest_distance_across_the_plane_ang": ["Si–Co 2.21", "Si–Co 2.19", "Si–Co 2.20", "Si–Co 2.21", "Si–Co 2.20", "Si–Co 2.19", "Si–Co 2.19", "Co–Si 2.20", "Co–Si 2.18", "Co–Si 2.19", "Co–Si 2.20", "Co–Si 2.21", "Co–Si 2.20", "Co–Si 2.19", "Co–Si 2.21"]}, "at_the_highest_point_r2SCAN": {"on_the_coarser_mesh_mJ_per_m2": 1956, "nearest_inequivalent_atoms": [{"element": "Si", "height_ang": -1.08, "neighbours_ang": "1 Co at 2.214, 1 Co at 2.282, 1 Co at 2.301, 1 Co at 2.323, 1 Co at 2.389, 1 Co at 2.403, 1 Si at 2.510, 1 Si at 2.603, 1 Si at 2.609, 1 Si at 2.726", "bader_charge_e": 0.46}, {"element": "Co", "height_ang": -0.91, "neighbours_ang": "1 Si at 2.301, 1 Si at 2.323, 1 Si at 2.389, 1 Si at 2.403, 1 Si at 2.447, 1 Co at 2.484, 1 Co at 2.675, 1 Co at 2.697, 1 Si at 2.740, 1 Co at 2.763, 1 Co at 2.781", "bader_charge_e": -0.34}, {"element": "Si", "height_ang": 0.79, "neighbours_ang": "1 Co at 2.328, 1 Co at 2.338, 1 Co at 2.368, 1 Co at 2.382, 1 Co at 2.415, 1 Si at 2.510, 1 Si at 2.596, 1 Si at 2.711, 1 Si at 2.727, 1 Co at 2.740, 1 Si at 2.782", "bader_charge_e": 0.38}, {"element": "Co", "height_ang": 0.91, "neighbours_ang": "1 Si at 2.214, 1 Si at 2.233, 1 Si at 2.324, 1 Si at 2.332, 1 Si at 2.338, 1 Si at 2.382, 1 Co at 2.484, 1 Co at 2.553, 2 Co at 2.655", "bader_charge_e": -0.68}, {"element": "Si", "height_ang": 1.53, "neighbours_ang": "1 Co at 2.233, 1 Co at 2.281, 1 Co at 2.324, 1 Co at 2.351, 1 Co at 2.445, 1 Co at 2.520, 1 Si at 2.596, 1 Si at 2.776, 1 Si at 2.782, 2 Si at 2.794", "bader_charge_e": 0.52}, {"element": "Co", "height_ang": 1.69, "neighbours_ang": "2 Si at 2.282, 1 Si at 2.311, 1 Si at 2.328, 1 Si at 2.415, 1 Si at 2.445, 2 Co at 2.655, 1 Co at 2.670, 2 Co at 2.696, 1 Co at 2.763", "bader_charge_e": -0.44}], "cell_ang": [[4.383, 0.0, 0.0], [0.0, 4.383, 0.0], [-1.096, -0.243, 22.363]], "atoms_ang": ["Co 2.830 0.511 0.726", "Si 3.697 2.749 0.774", "Si 0.685 0.558 1.593", "Co 1.553 2.702 1.642", "Co 3.744 3.618 2.919", "Si 2.877 1.379 2.965", "Si 1.506 3.572 3.784", "Co 0.638 1.425 3.830", "Co 2.830 0.512 5.107", "Si 3.697 2.745 5.155", "Si 0.685 0.577 5.991", "Co 1.553 2.692 6.015", "Co 3.744 3.627 7.251", "Si 2.877 1.388 7.429", "Si 1.506 3.650 8.086", "Co 0.638 1.502 8.256", "Co 1.734 0.213 10.075", "Si 2.602 2.381 9.954", "Si -0.410 0.304 10.694", "Co 0.457 2.407 10.860", "Co 2.649 3.358 12.111", "Si 1.781 1.133 12.217", "Si 0.410 3.335 12.976", "Co -0.457 1.189 13.053", "Co 1.734 0.262 14.332", "Si 2.602 2.505 14.373", "Si -0.410 0.314 15.191", "Co 0.457 2.460 15.237", "Co 2.649 3.373 16.517", "Si 1.781 1.136 16.563", "Si 0.410 3.326 17.382", "Co -0.457 1.183 17.430", "Co 1.734 0.267 18.707", "Si 2.602 2.506 18.754", "Si -0.410 0.315 19.574", "Co 0.457 2.459 19.622", "Co 2.649 3.374 20.898", "Si 1.781 1.135 20.945", "Si 0.410 3.327 21.766", "Co -0.457 1.183 21.813"]}}, "perfect_crystal_r2SCAN": {"space_group": "P2_13 (198)", "unstrained_cell_to_which_the_indices_refer": {"a_ang": 4.383, "b_ang": 4.383, "c_ang": 4.383, "alpha": 90.0, "beta": 90.0, "gamma": 90.0}, "bulk_modulus_at_fixed_shape_and_sites_GPa": 251, "atoms": [{"element": "Co", "neighbours_ang": "1 Si at 2.293, 3 Si at 2.313, 3 Si at 2.401, 6 Co at 2.696", "bader_charge_e": -0.52}, {"element": "Si", "neighbours_ang": "1 Co at 2.293, 3 Co at 2.313, 3 Co at 2.401, 6 Si at 2.712", "bader_charge_e": 0.52}]}, "notes_on_the_results": {"doubts": ["For 11 of the structures r²SCAN's search found a state with moments on most atoms of an element, of up to 0.8 μB, and up to 1.0 meV an atom lower. The host isn't a magnet, so that was taken as the functional's error, and the state without spin is given. Other structures kept more local moments, so their energies may be too low against these.", "r²SCAN gave atoms moments of up to 0.68 μB, though the host isn't a magnet. It tends to overstate metals' magnetism."]}, "run_times": ["r²SCAN relaxation of the perfect crystal, in the DFT code (8 atoms): 61 s on 8 vCPUs (AMD EPYC).", "a search of paths of slip on the learned potential PET-MAD (24 atoms): 93 s on 16 vCPUs (AMD EPYC).", "r²SCAN single points of the perfect crystal, in the DFT code (40 atoms): 179 s on 8 vCPUs (AMD EPYC).", "r²SCAN relaxations and single points along a slip, in the DFT code, 25 runs (40 atoms): 306 to 1,427 s each on 16 vCPUs (AMD EPYC).", "PBEsol search for the perfect crystal's volume, in the DFT code (8 atoms): 12 s on 8 vCPUs (AMD EPYC).", "PBEsol single points on r²SCAN's structures, in the DFT code (40 atoms): 237 s on 16 vCPUs (AMD EPYC).", "RPBE search for the perfect crystal's volume, in the DFT code (8 atoms): 23 s on 8 vCPUs (AMD EPYC).", "RPBE single points on r²SCAN's structures, in the DFT code (40 atoms): 229 s on 16 vCPUs (AMD EPYC).", "LDA search for the perfect crystal's volume, in the DFT code (8 atoms): 17 s on 8 vCPUs (AMD EPYC).", "LDA single points on r²SCAN's structures, in the DFT code (40 atoms): 173 s on 16 vCPUs (AMD EPYC)."]}